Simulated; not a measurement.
{"material": "Fm-3m LaH₂(111) on R-3m KTbS₂(0001)", "family": "metals on semiconductors and insulators", "design": {"substrate": "KTbS2", "film": "LaH2", "fit": 1}, "method": "One abrupt interface between two stoichiometric slabs in vacuum, at 0 K, with the film strained to the substrate. Indices are on the axes of each space group's standard setting. Each crystal was relaxed beforehand in r²SCAN+rVV10 in VASP. The learned potential PET-MAD ranked its faces and endings, and with D3 chose the arrangement, and but for magnetic metals and some other magnets set the film's thinning and inner displacements and each slab's far face, which DFT holds as they are. r²SCAN+rVV10 in our DFT code (PAW, 480 eV, dipole correction) relaxed up to 6 Å on each side of the interface, and the same atoms of each slab alone, for up to three pairs of endings. The values are those of the pair with the highest work of separation less the cost of its two cuts, which is the potential's less what the bare slabs gain in DFT. Band edges are those of the unstrained bulk crystals in HSE06, plus any spin–orbit shift from r²SCAN in VASP, lined up by the atoms' potentials in each slab's middle, and followed to the interface along any field there.", "check_against_measurements": {"summary": "The barriers were compared with published measurements on 249 pairs, whatever face was measured and with a pair's two barriers related by its measured gap, and were 0.45 eV off for electrons and 0.53 for holes (root mean square), with the largest misses on wide gaps. Their differences between two substrates under one metal beat predicting none, though for electrons only narrowly without the gaps of over 5 eV, but those between two metals on one substrate didn't: they were 0.44 eV off against 0.38, though 70% of those measured at 0.2 eV or more had the right sign. The works were compared with those of 62 pairs, mostly from liquid drops on ceramics or glass and then raised by 28% (the median by which the solid metals' calculated surface energies exceed their liquids' measured surface tensions), and were 0.76 J/m² too high on average, most of all on nitrides, SiC and diamond, and their differences were worse than predicting none (1.04 against 0.54 J/m²). The dipole is unchecked. Where two metals' barriers were calculated to differ by 0.65 eV or more, the measured difference was typically a third of that, so a ranking of metals is the calculation's, and may not hold in real contacts. The 25 electron barriers that were calculated at 0.6 eV or less, with 1.5 eV or more for holes, were 0.5 eV too low on average. About a fifth of the library was added after this comparison: most of its magnets, ordered alloys and semimetals, every crystal of over 24 atoms, and those with Pr, Nd or a noble gas. Eleven electron barriers with those metals, seven of them Cr's, were then 0.77 eV off, or 0.43 without Cr on BN, which was 2.2 eV too low. Three more were stopped unfinished.", "properties": {"electron barrier": {"bar": "missed, with an error in a change of substrate of 0.63 eV, against a bar of 0.40 and 1.31 for predicting no change", "least_change_taken_as_resolved": "0.65 eV"}, "hole barrier": {"bar": "missed, with an error in a change of substrate of 0.80 eV, against a bar of 0.40 and 1.71 for predicting no change", "least_change_taken_as_resolved": "0.8 eV"}}, "failed": {"a barrier's change between two metals on one substrate": "an error of 0.44 eV, against a bar of 0.40 and 0.38 for predicting no change", "work of separation": "an error in a change of 1.04 J/m², against a bar of 0.45 and 0.54 for predicting no change"}}, "known_limit": "Against measurements of liquid metals on crystals with a gap, this method's works of separation did worse than predicting no change. They are those of ideal, clean faces, and can be many times the measured ones, above all on diamond, SiC and nitrides. Where our DFT code holds a lanthanide's 4f shell in the core, it uses pslibrary's PAW files with an added f projector. That projector was set by agreement with VASP, so a repeat in VASP isn't wholly independent.", "warnings": ["The 4f electrons of Tb are held in the core, as for a trivalent atom, by pslibrary's PAW files with an added f projector that was set by agreement with VASP.", "Nothing tests how far the two crystals would react in time, or whether this interface could be grown. Other faces, endings or oxygen contents can give very different values."], "caution": "Some of these results are doubtful; see the notes after them.", "substrate": {"formula": "KTbS2", "space_group": "R-3m", "lattice_lengths_A": [4.038, 4.038, 21.829], "face": "(0001)", "cells_in_the_ending": 2, "outer_planes_before_relaxing": "K, S₂ at 2.1 Å", "on_the_relaxed_bare_face": "each element's outermost atom lies at a depth of 0.0 Å for K, 1.8 Å for S and 3.3 Å for Tb", "hse06_gap_eV": 3.14, "r2scan_rvv10_gap_without_spin_orbit_coupling_eV": 2.6, "spin_orbit_coupling_included": true, "bare_ionisation_energy_eV": 2.39, "bare_electron_affinity_eV": -0.75}, "film": {"formula": "LaH2", "space_group": "Fm-3m", "lattice_lengths_A": [5.651, 5.651, 5.651], "face": "(111)", "cells_in_the_ending": 1, "outer_planes_before_relaxing": "H, La at 0.8 Å, H at 1.6 Å", "on_the_relaxed_bare_face": "each element's outermost atom lies at a depth of 0.0 Å for H and 0.9 Å for La", "note": "The lattice lengths are the unstrained crystal's, and the bare levels the strained film's.", "bare_work_function_eV": 2.49}, "fit": "2 cells of LaH₂(111) on 2 of KTbS₂(0001), with [10-1] along [11-20], in 28.2 Å² and 48 atoms; the film is strained by +1.1% and +1.1% in the plane and −0.1% along its normal", "values": {"electron_barrier_eV": 1.56, "hole_barrier_eV": 1.58, "work_of_separation_J_per_m2": 0.25, "shortest_distance_across_A": 2.79, "interface_dipole_eV": 1.68}, "standard_errors": {}, "definitions": {"electron_barrier_eV": "The substrate's conduction edge less the Fermi level.", "hole_barrier_eV": "The Fermi level less the substrate's valence edge.", "work_of_separation_J_per_m2": "The energy to part the interface into two relaxed slabs, with the film still strained.", "shortest_distance_across_A": "The shortest distance between an atom of the substrate and one of the film.", "interface_dipole_eV": "How far joining raises the film's levels against the substrate's, from where a common vacuum level puts them."}, "search": ["the learned potential PET-MAD, with D3's dispersion, relaxed 32 placings, and has a work of separation of 0.28 J/m² for this one", "KTbS₂(0001) is made neutral by a partly filled outer plane, and ends, before relaxing and in 2 cells of its face, in K, S₂ at 2.1 Å", "LaH₂ ends, before relaxing and in one cell of its face, in H, La at 0.8 Å, H at 1.6 Å", "the potential has no spin, and was given Y in place of Tb"], "other_endings": [], "bonding": "shortest distance across 2.79 Å (H–K, the film's atom first); contacts within 1.17 times their covalent radii and 0.7 Å of both atoms' shortest: none", "structure": {"cell_A": [[-2.019, 3.497, 0.0], [-6.057, -3.497, 0.0], [0.0, 0.0, 48.0]], "symbols": "K S S Tb Tb S S K K S S Tb Tb S S K K S S Tb Tb S S K H La H H La H H La H H La H H La H H La H H La H H La H", "substrate_atoms": 24, "positions_from_the_learned_potential_A": [[-4.07, -0.02, 6.95], [-6.05, -1.16, 8.82], [-2.03, -1.17, 8.78], [-2.0, 1.17, 10.25], [-4.06, -2.34, 10.3], [-4.02, 0.01, 11.76], [-0.02, -0.01, 11.76], [-2.02, -1.17, 13.89], [-6.06, -1.17, 13.89], [-4.04, -2.33, 16.04], [-2.02, 1.17, 16.04], [-6.06, -3.5, 17.53], [-4.04, 0.0, 17.53], [-2.02, -1.17, 19.02], [-6.06, -1.17, 19.02], [-2.02, 1.17, 21.17], [-4.04, -2.33, 21.17], [-4.03, 0.01, 23.32], [-0.01, 0.0, 23.28], [-6.09, -1.18, 24.77], [-2.0, -1.15, 24.79], [-2.0, 1.18, 26.31], [-4.07, -2.35, 26.21], [-4.1, -0.03, 27.95], [-5.96, -3.41, 41.05], [-3.94, -2.24, 40.19], [-5.96, -1.07, 39.49], [-3.94, -2.24, 37.84], [-5.96, -1.07, 37.01], [-5.96, -3.4, 36.21], [-5.96, -1.07, 34.56], [-5.97, -3.41, 33.73], [-3.93, -2.23, 33.02], [-6.01, -3.44, 31.26], [-3.97, -2.27, 30.7], [-5.88, -1.03, 29.81], [-3.94, 0.09, 41.05], [-1.92, 1.26, 40.19], [-1.92, -1.07, 39.49], [-1.92, 1.26, 37.84], [-1.92, -1.07, 37.01], [-3.94, 0.1, 36.21], [-1.92, -1.07, 34.56], [-3.92, 0.11, 33.76], [-1.93, 1.26, 32.86], [-3.89, 0.12, 31.25], [-1.88, 1.28, 30.45], [-2.01, -1.13, 29.68]], "relaxed_positions_A": [[-4.07, -0.02, 6.95], [-6.05, -1.16, 8.82], [-2.03, -1.17, 8.78], [-2.0, 1.17, 10.25], [-4.06, -2.34, 10.3], [-4.02, 0.01, 11.76], [-0.02, -0.01, 11.76], [-2.02, -1.17, 13.89], [-6.06, -1.17, 13.89], [-4.04, -2.33, 16.04], [-2.02, 1.17, 16.04], [-6.06, -3.5, 17.53], [-4.04, 0.0, 17.53], [-2.02, -1.17, 19.02], [-6.06, -1.17, 19.02], [-2.02, 1.17, 21.17], [-4.04, -2.33, 21.17], [-4.04, 0.0, 23.32], [-0.01, -0.0, 23.28], [-6.09, -1.18, 24.78], [-2.0, -1.15, 24.79], [-2.0, 1.18, 26.32], [-4.07, -2.35, 26.23], [-4.09, -0.02, 27.96], [-5.95, -3.41, 41.04], [-3.93, -2.24, 40.17], [-5.95, -1.08, 39.48], [-3.93, -2.24, 37.82], [-5.95, -1.07, 37.0], [-5.95, -3.4, 36.19], [-5.95, -1.07, 34.55], [-5.96, -3.41, 33.75], [-3.93, -2.23, 33.02], [-6.0, -3.43, 31.27], [-3.97, -2.27, 30.72], [-5.89, -1.04, 29.84], [-3.93, 0.09, 41.04], [-1.91, 1.26, 40.17], [-1.91, -1.08, 39.48], [-1.91, 1.26, 37.82], [-1.91, -1.07, 37.0], [-3.93, 0.1, 36.19], [-1.91, -1.07, 34.55], [-3.91, 0.11, 33.77], [-1.91, 1.26, 32.87], [-3.9, 0.11, 31.26], [-1.88, 1.27, 30.49], [-2.02, -1.14, 29.71]], "largest_force_eV_per_A": 0.041}, "notes_on_the_results": {"warnings": ["KTbS₂'s bare levels, and so the dipole, are those of its partly filled plane, and may be far from a real surface's. So may the line-up, where the crystals hardly bond."]}, "run_times": ["structure search with the learned potential PET-MAD and D3 (48 atoms): 115 s on 16 vCPUs (AMD EPYC).", "r²SCAN+rVV10 potentials and edges of a bulk crystal in our DFT code (4 atoms): 4 s on 16 vCPUs (AMD EPYC).", "HSE06 band edges of a bulk crystal in our DFT code (4 atoms): 38 s on 16 vCPUs (Intel Xeon).", "r²SCAN+rVV10 relaxation of a slab in our DFT code, 3 runs (24 to 48 atoms): 18 to 41 s each on 16 vCPUs (Intel Xeon).", "r²SCAN+rVV10 single point of a slab in our DFT code, 3 runs (24 to 48 atoms): 30 to 70 s each on 16 vCPUs (Intel Xeon)."]}